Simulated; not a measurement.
{"material": "F-43m YPtSb(100) on I-42d MgGeP₂(110)", "family": "junctions of semiconductors and insulators", "design": {"substrate": "MgGeP2", "film": "YPtSb", "fit": 1}, "method": "One abrupt interface between two stoichiometric slabs in vacuum, at 0 K, with the film strained to the substrate. Indices are on the axes of each space group's standard setting. Each crystal was relaxed beforehand in r²SCAN+rVV10 in VASP. The learned potential PET-MAD ranked its faces and endings, and with D3 chose the arrangement, and but for magnetic metals and some other magnets set the film's thinning and inner displacements and each slab's far face, which DFT holds as they are. r²SCAN+rVV10 in our DFT code (PAW, 480 eV, dipole correction) relaxed up to 6 Å on each side of the interface, and the same atoms of each slab alone, for up to three pairs of endings. The values are those of the pair with the highest work of separation less the cost of its two cuts, which is the potential's less what the bare slabs gain in DFT. Band edges are those of the unstrained bulk crystals in HSE06, plus any spin–orbit shift from r²SCAN in VASP, lined up by the atoms' potentials in each slab's middle, and followed to the interface along any field there.", "check_against_measurements": {"summary": "The valence offsets were compared with published measurements on 103 pairs, whatever face was measured, and the conduction offsets on 40, many of them derived from measured gaps. They were 0.91 and 0.93 eV off (root mean square). Half of the valence offsets were within 0.38 eV, but 19 missed by over 1 eV, and the worst by 3.9 eV. Sorted afterwards, those with a face that is said to be made neutral by a partly filled plane, or with a warning of a field, did no better than predicting no change, and those with a gap of over 6 eV were about 1.2 eV off. The work and the dipole are unchecked. About a fifth of the library was added after this comparison: most of its magnets, ordered alloys and semimetals, every crystal of over 24 atoms, and those with Pr, Nd or a noble gas.", "properties": {"valence offset": {"bar": "missed, with a mean error in a change of 0.92 eV, against a bar of 0.35 and 1.76 for predicting no change", "least_change_taken_as_resolved": "0.95 eV"}, "conduction offset": {"bar": "missed, with a mean error in a change of 0.70 eV, against a bar of 0.35 and 1.42 for predicting no change", "least_change_taken_as_resolved": "0.95 eV"}}}, "known_limit": "Our DFT code often warns that a k-mesh, which is shifted off Γ, lacks the crystal's symmetry. For 107 bulk crystals with that warning, the HSE06 gaps were within 0.1 eV of VASP's. Its effect on the slabs is untested.", "warnings": ["Nothing tests how far the two crystals would react in time, or whether this interface could be grown. Other faces, endings or oxygen contents can give very different values."], "caution": "Some of these results are doubtful; see the notes after them.", "substrate": {"formula": "MgGeP2", "space_group": "I-42d", "lattice_lengths_A": [5.746, 5.746, 10.588], "face": "(110)", "cells_in_the_ending": 1, "outer_planes_before_relaxing": "MgGeP₂, MgGeP₂ at 2.2 Å", "on_the_relaxed_bare_face": "each element's outermost atom lies at a depth of 0.0 Å for P, 0.7 Å for Mg and 0.8 Å for Ge", "hse06_gap_eV": 2.09, "r2scan_rvv10_gap_without_spin_orbit_coupling_eV": 1.67, "spin_orbit_coupling_included": true, "bare_ionisation_energy_eV": 5.79, "bare_electron_affinity_eV": 3.71}, "film": {"formula": "YPtSb", "space_group": "F-43m", "lattice_lengths_A": [6.566, 6.566, 6.566], "face": "(100)", "cells_in_the_ending": 2, "outer_planes_before_relaxing": "Pt, Y₂Sb₂ at 1.6 Å", "on_the_relaxed_bare_face": "each element's outermost atom lies at a depth of 0.0 Å for Pt, 1.1 Å for Y and 1.1 Å for Sb", "note": "The lattice lengths are the unstrained crystal's, and the bare levels the strained film's.", "hse06_gap_eV": 0.64, "r2scan_rvv10_gap_without_spin_orbit_coupling_eV": 0.53, "spin_orbit_coupling_included": true, "bare_ionisation_energy_eV": 3.81, "bare_electron_affinity_eV": 3.16}, "fit": "6 cells of YPtSb(100) on 3 of MgGeP₂(110), with [010] along [1-11], in 129.1 Å² and 234 atoms; the film is strained by +4.2% and −4.2% in the plane and +0.5% along its normal", "values": {"valence_offset_eV": 1.06, "conduction_offset_eV": -0.38, "work_of_separation_J_per_m2": 1.37, "shortest_distance_across_A": 2.35, "interface_dipole_eV": -0.93, "alignment": "straddling (type I), with the lower conduction edge in YPtSb and the higher valence edge in YPtSb"}, "standard_errors": {}, "definitions": {"valence_offset_eV": "The film's valence edge less the substrate's.", "conduction_offset_eV": "The film's conduction edge less the substrate's.", "work_of_separation_J_per_m2": "The energy to part the interface into two relaxed slabs, with the film still strained.", "shortest_distance_across_A": "The shortest distance between an atom of the substrate and one of the film.", "interface_dipole_eV": "How far joining raises the film's levels against the substrate's, from where a common vacuum level puts them."}, "search": ["the learned potential PET-MAD, with D3's dispersion, relaxed 32 placings, and has a work of separation of 1.44 J/m² for this one", "MgGeP₂ ends, before relaxing and in one cell of its face, in MgGeP₂, MgGeP₂ at 2.2 Å", "YPtSb(100) is made neutral by a partly filled outer plane, and ends, before relaxing and in 2 cells of its face, in Pt, Y₂Sb₂ at 1.6 Å"], "other_endings": [], "bonding": "shortest distance across 2.35 Å (Pt–P, the film's atom first); contacts within 1.17 times their covalent radii and 0.7 Å of both atoms' shortest: Pt–P 3.1 per nm² at 2.35–2.61 Å, Pt–Ge 1.5 per nm² at 2.54–2.74 Å, Y–P 3.1 per nm² at 2.75–2.99 Å, Pt–Mg 2.3 per nm² at 2.82–2.97 Å, Sb–Ge 0.8 per nm² at 2.97 Å, Y–Ge 0.8 per nm² at 2.99 Å, Sb–Mg 1.5 per nm² at 3.03–3.05 Å, Y–Mg 0.8 per nm² at 3.64 Å", "structure": {"cell_A": [[6.673, 0.0, 0.0], [1.495, 19.338, 0.0], [0.0, 0.0, 53.76]], "symbols": "P Mg Ge P P Mg Ge P P Mg Ge P P Mg Ge P P Mg Ge P P Mg Ge P P Mg Ge P P Mg Ge P P Mg Ge P P Mg Ge P P Mg Ge P P Mg Ge P P Mg Ge P P Mg Ge P P Mg Ge P P Mg Ge P P Mg Ge P P Mg Ge P P Mg Ge P P Mg Ge P P Mg Ge P P Mg Ge P P Mg Ge P P Mg Ge P P Mg Ge P P Mg Ge P P Mg Ge P Pt Y Sb Y Sb Pt Pt Y Sb Y Sb Pt Pt Y Sb Y Sb Pt Pt Y Sb Y Sb Pt Pt Y Sb Y Sb Pt Pt Y Sb Y Sb Pt Pt Y Sb Y Sb Pt Pt Y Sb Y Sb Pt Pt Y Sb Y Sb Pt Pt Y Sb Y Sb Pt Pt Y Sb Y Sb Pt Pt Y Sb Y Sb Pt Pt Y Sb Y Sb Pt Pt Y Sb Y Sb Pt Pt Y Sb Y Sb Pt Pt Y Sb Y Sb Pt Pt Y Sb Y Sb Pt Pt Y Sb Y Sb Pt Pt Y Sb Y Sb Pt Pt Y Sb Y Sb Pt Pt Y Sb Y Sb Pt", "substrate_atoms": 108, "positions_from_the_learned_potential_A": [[4.84, 3.84, 6.63], [5.19, 6.23, 7.31], [2.94, 3.09, 7.43], [2.57, 0.84, 7.0], [1.49, 4.1, 8.89], [5.8, 3.23, 8.94], [1.64, 6.43, 9.02], [5.57, 0.72, 9.2], [2.24, 0.7, 10.95], [2.47, 3.22, 11.09], [4.97, 6.44, 11.1], [4.86, 4.12, 11.17], [5.7, 0.9, 12.99], [1.61, 6.45, 13.12], [5.81, 3.22, 13.12], [1.35, 3.93, 13.24], [4.69, 3.93, 15.02], [4.95, 6.45, 15.15], [2.47, 3.22, 15.15], [2.36, 0.9, 15.27], [1.5, 4.13, 17.06], [5.81, 3.22, 17.18], [1.61, 6.45, 17.18], [5.55, 0.71, 17.3], [2.24, 0.68, 19.08], [2.57, 3.19, 19.16], [4.99, 6.45, 19.2], [4.93, 4.11, 19.39], [5.87, 0.8, 21.19], [1.8, 6.27, 21.04], [6.02, 3.14, 21.25], [1.57, 3.81, 21.36], [5.02, 3.74, 23.3], [0.43, 0.02, 23.32], [2.63, 3.24, 23.42], [2.84, 0.9, 23.54], [3.11, 10.29, 6.63], [3.46, 12.67, 7.31], [1.22, 9.53, 7.43], [0.84, 7.29, 7.0], [6.44, 10.55, 8.89], [4.07, 9.67, 8.94], [6.59, 12.88, 9.02], [3.84, 7.17, 9.2], [7.19, 7.14, 10.95], [7.41, 9.67, 11.09], [3.24, 12.89, 11.1], [3.13, 10.56, 11.17], [3.97, 7.35, 12.99], [6.56, 12.89, 13.12], [4.08, 9.67, 13.12], [6.3, 10.38, 13.24], [2.96, 10.38, 15.02], [3.22, 12.89, 15.15], [0.75, 9.67, 15.15], [0.64, 7.35, 15.27], [6.45, 10.57, 17.06], [4.08, 9.67, 17.18], [6.56, 12.89, 17.18], [3.82, 7.15, 17.3], [7.19, 7.18, 19.08], [7.36, 9.7, 19.22], [3.17, 12.87, 19.23], [3.06, 10.54, 19.38], [4.09, 7.3, 21.18], [6.37, 12.99, 21.31], [4.0, 9.69, 21.36], [6.16, 10.47, 21.31], [2.79, 10.51, 23.24], [5.71, 6.23, 22.84], [0.77, 9.46, 22.88], [1.33, 7.25, 23.29], [1.39, 16.73, 6.63], [1.74, 19.12, 7.31], [6.16, 15.98, 7.43], [5.79, 13.74, 7.0], [4.71, 16.99, 8.89], [2.34, 16.12, 8.94], [4.86, 19.32, 9.02], [2.12, 13.61, 9.2], [5.46, 13.59, 10.95], [5.69, 16.11, 11.09], [1.52, 19.34, 11.1], [1.4, 17.01, 11.17], [2.25, 13.8, 12.99], [4.83, 19.34, 13.12], [2.36, 16.12, 13.12], [4.57, 16.82, 13.24], [7.91, 16.82, 15.02], [1.5, 19.34, 15.15], [5.69, 16.12, 15.15], [5.58, 13.8, 15.27], [4.72, 17.02, 17.06], [2.36, 16.12, 17.18], [4.83, 19.34, 17.18], [2.1, 13.6, 17.3], [5.37, 13.62, 19.08], [5.6, 16.14, 19.27], [1.52, 19.32, 19.19], [7.99, 17.01, 19.33], [2.11, 13.81, 21.08], [3.42, 0.11, 21.27], [2.25, 16.12, 21.26], [4.42, 16.96, 21.42], [7.8, 16.64, 23.3], [2.71, 13.11, 23.41], [5.45, 16.1, 23.32], [5.25, 13.79, 23.41], [6.67, 11.48, 47.13], [5.02, 13.19, 45.93], [4.86, 9.85, 46.08], [1.65, 9.76, 45.93], [1.81, 13.1, 46.08], [3.33, 11.48, 44.38], [6.43, 8.26, 44.39], [1.3, 6.65, 42.66], [1.54, 9.87, 42.74], [4.88, 9.87, 42.67], [5.13, 13.09, 42.74], [6.67, 11.48, 41.1], [3.09, 8.26, 41.1], [5.13, 13.09, 39.39], [4.88, 9.87, 39.46], [1.54, 9.87, 39.39], [1.79, 13.09, 39.46], [3.34, 11.48, 37.8], [6.42, 8.26, 37.8], [1.79, 13.09, 36.09], [1.54, 9.87, 36.16], [4.88, 9.87, 36.09], [5.13, 13.09, 36.16], [6.67, 11.48, 34.5], [3.09, 8.26, 34.5], [5.13, 13.09, 32.79], [4.88, 9.87, 32.86], [1.54, 9.87, 32.79], [1.29, 6.64, 32.86], [3.34, 11.48, 31.2], [6.42, 8.26, 31.2], [1.85, 13.12, 29.5], [1.61, 9.88, 29.55], [4.94, 9.89, 29.49], [5.19, 13.09, 29.52], [6.81, 11.44, 27.84], [3.12, 8.27, 27.9], [5.22, 13.02, 26.1], [5.05, 9.81, 26.32], [1.86, 9.95, 25.98], [1.93, 13.09, 26.35], [6.52, 8.17, 24.86], [6.17, 5.03, 47.13], [4.52, 6.75, 45.93], [4.36, 3.4, 46.08], [1.15, 3.32, 45.93], [1.31, 6.66, 46.08], [2.84, 5.03, 44.38], [5.93, 1.81, 44.39], [0.8, 0.2, 42.66], [1.05, 3.42, 42.74], [4.38, 3.42, 42.67], [4.63, 6.64, 42.74], [6.18, 5.03, 41.1], [2.59, 1.81, 41.1], [4.63, 6.64, 39.39], [4.38, 3.42, 39.46], [1.04, 3.42, 39.39], [1.29, 6.64, 39.46], [2.84, 5.03, 37.8], [5.93, 1.81, 37.8], [1.29, 6.64, 36.09], [1.04, 3.42, 36.16], [4.38, 3.42, 36.09], [4.63, 6.64, 36.16], [6.18, 5.03, 34.5], [2.59, 1.81, 34.5], [4.63, 6.64, 32.79], [4.38, 3.42, 32.86], [1.04, 3.42, 32.79], [0.79, 0.2, 32.86], [2.84, 5.03, 31.2], [5.93, 1.81, 31.2], [1.3, 6.66, 29.56], [1.01, 3.42, 29.57], [4.34, 3.38, 29.57], [4.62, 6.64, 29.58], [6.15, 5.02, 27.96], [2.49, 1.81, 27.9], [4.51, 6.56, 26.21], [4.29, 3.48, 26.51], [1.12, 3.52, 26.02], [1.25, 6.59, 26.48], [5.79, 2.03, 24.78], [7.17, 17.92, 47.13], [4.03, 0.3, 45.93], [5.35, 16.29, 46.08], [2.15, 16.21, 45.93], [0.81, 0.21, 46.08], [3.83, 17.92, 44.38], [6.92, 14.7, 44.39], [1.79, 13.09, 42.66], [2.04, 16.31, 42.74], [5.38, 16.31, 42.67], [4.13, 0.2, 42.74], [7.17, 17.93, 41.1], [3.59, 14.7, 41.1], [4.13, 0.2, 39.39], [5.38, 16.31, 39.46], [2.04, 16.31, 39.39], [0.79, 0.2, 39.46], [3.84, 17.93, 37.8], [6.92, 14.7, 37.8], [0.79, 0.2, 36.09], [2.04, 16.31, 36.16], [5.38, 16.31, 36.09], [4.13, 0.2, 36.16], [7.17, 17.93, 34.5], [3.59, 14.7, 34.5], [4.13, 0.2, 32.79], [5.38, 16.31, 32.86], [2.04, 16.31, 32.79], [1.79, 13.09, 32.86], [3.84, 17.93, 31.2], [6.92, 14.7, 31.2], [0.73, 0.18, 29.5], [2.04, 16.33, 29.5], [5.38, 16.32, 29.51], [4.06, 0.17, 29.53], [7.09, 17.94, 27.82], [3.66, 14.73, 27.84], [3.88, 0.22, 26.02], [5.45, 16.32, 26.23], [2.19, 16.46, 26.08], [0.55, 0.29, 26.32], [7.32, 14.57, 24.65]], "relaxed_positions_A": [[4.84, 3.84, 6.63], [5.19, 6.23, 7.31], [2.94, 3.09, 7.43], [2.57, 0.84, 7.0], [1.49, 4.1, 8.89], [5.8, 3.23, 8.94], [1.64, 6.43, 9.02], [5.57, 0.72, 9.2], [2.24, 0.7, 10.95], [2.47, 3.22, 11.09], [4.97, 6.44, 11.1], [4.86, 4.12, 11.17], [5.7, 0.9, 12.99], [1.61, 6.45, 13.12], [5.81, 3.22, 13.12], [1.35, 3.93, 13.24], [4.69, 3.93, 15.02], [4.95, 6.45, 15.15], [2.47, 3.22, 15.15], [2.36, 0.9, 15.27], [1.5, 4.13, 17.06], [5.81, 3.22, 17.18], [1.61, 6.45, 17.18], [5.55, 0.71, 17.3], [2.25, 0.69, 19.08], [2.55, 3.2, 19.17], [4.99, 6.45, 19.21], [4.91, 4.11, 19.38], [5.86, 0.82, 21.18], [1.85, 6.28, 21.04], [5.99, 3.16, 21.25], [1.53, 3.83, 21.37], [4.97, 3.74, 23.29], [0.45, 0.07, 23.31], [2.57, 3.2, 23.45], [2.89, 0.85, 23.53], [3.11, 10.29, 6.63], [3.46, 12.67, 7.31], [1.22, 9.53, 7.43], [0.84, 7.29, 7.0], [6.44, 10.55, 8.89], [4.07, 9.67, 8.94], [6.59, 12.88, 9.02], [3.84, 7.17, 9.2], [7.19, 7.14, 10.95], [7.41, 9.67, 11.09], [3.24, 12.89, 11.1], [3.13, 10.56, 11.17], [3.97, 7.35, 12.99], [6.56, 12.89, 13.12], [4.08, 9.67, 13.12], [6.3, 10.38, 13.24], [2.96, 10.38, 15.02], [3.22, 12.89, 15.15], [0.75, 9.67, 15.15], [0.64, 7.35, 15.27], [6.45, 10.57, 17.06], [4.08, 9.67, 17.18], [6.56, 12.89, 17.18], [3.82, 7.15, 17.3], [7.2, 7.17, 19.09], [7.38, 9.69, 19.21], [3.16, 12.87, 19.23], [3.06, 10.54, 19.37], [4.13, 7.31, 21.22], [6.38, 12.98, 21.27], [4.01, 9.7, 21.35], [6.17, 10.47, 21.26], [2.81, 10.52, 23.23], [5.79, 6.17, 22.81], [0.74, 9.52, 22.92], [1.35, 7.33, 23.29], [1.39, 16.73, 6.63], [1.74, 19.12, 7.31], [6.16, 15.98, 7.43], [5.79, 13.74, 7.0], [4.71, 16.99, 8.89], [2.34, 16.12, 8.94], [4.86, 19.32, 9.02], [2.12, 13.61, 9.2], [5.46, 13.59, 10.95], [5.69, 16.11, 11.09], [1.52, 19.34, 11.1], [1.4, 17.01, 11.17], [2.25, 13.8, 12.99], [4.83, 19.34, 13.12], [2.36, 16.12, 13.12], [4.57, 16.82, 13.24], [7.91, 16.82, 15.02], [1.5, 19.34, 15.15], [5.69, 16.12, 15.15], [5.58, 13.8, 15.27], [4.72, 17.02, 17.06], [2.36, 16.12, 17.18], [4.83, 19.34, 17.18], [2.1, 13.6, 17.3], [5.36, 13.63, 19.07], [5.61, 16.15, 19.27], [1.53, 19.33, 19.19], [7.99, 17.02, 19.33], [2.1, 13.82, 21.09], [3.43, 0.09, 21.26], [2.24, 16.12, 21.26], [4.41, 16.94, 21.44], [7.8, 16.65, 23.29], [2.71, 13.12, 23.42], [5.49, 16.0, 23.28], [5.27, 13.72, 23.4], [6.65, 11.46, 47.15], [5.01, 13.18, 45.95], [4.84, 9.84, 46.1], [1.64, 9.75, 45.95], [1.79, 13.09, 46.1], [3.32, 11.47, 44.4], [6.41, 8.24, 44.4], [1.28, 6.64, 42.68], [1.53, 9.86, 42.75], [4.87, 9.86, 42.68], [5.11, 13.08, 42.75], [6.66, 11.47, 41.12], [3.07, 8.25, 41.12], [5.11, 13.08, 39.4], [4.86, 9.86, 39.47], [1.53, 9.86, 39.4], [1.77, 13.08, 39.47], [3.32, 11.47, 37.82], [6.41, 8.25, 37.82], [1.77, 13.08, 36.11], [1.52, 9.86, 36.17], [4.86, 9.86, 36.11], [5.11, 13.08, 36.17], [6.66, 11.47, 34.52], [3.07, 8.25, 34.52], [5.11, 13.08, 32.81], [4.86, 9.86, 32.88], [1.53, 9.86, 32.81], [1.28, 6.63, 32.88], [3.32, 11.47, 31.22], [6.41, 8.25, 31.22], [1.84, 13.11, 29.51], [1.58, 9.86, 29.56], [4.92, 9.87, 29.5], [5.19, 13.08, 29.53], [6.8, 11.44, 27.88], [3.1, 8.25, 27.92], [5.23, 13.0, 26.11], [5.04, 9.83, 26.34], [1.89, 9.97, 25.93], [1.95, 13.07, 26.38], [6.51, 8.19, 24.88], [6.15, 5.02, 47.15], [4.51, 6.74, 45.95], [4.34, 3.39, 46.1], [1.14, 3.31, 45.95], [1.3, 6.65, 46.1], [2.82, 5.02, 44.4], [5.91, 1.8, 44.4], [0.78, 0.19, 42.68], [1.03, 3.41, 42.75], [4.37, 3.41, 42.68], [4.61, 6.63, 42.75], [6.16, 5.02, 41.12], [2.57, 1.8, 41.12], [4.61, 6.63, 39.4], [4.36, 3.41, 39.47], [1.03, 3.41, 39.4], [1.28, 6.63, 39.47], [2.82, 5.02, 37.82], [5.91, 1.8, 37.82], [1.28, 6.63, 36.11], [1.03, 3.41, 36.17], [4.36, 3.41, 36.11], [4.61, 6.63, 36.17], [6.16, 5.02, 34.52], [2.57, 1.8, 34.52], [4.61, 6.63, 32.81], [4.36, 3.41, 32.88], [1.03, 3.41, 32.81], [0.78, 0.19, 32.88], [2.82, 5.02, 31.22], [5.91, 1.8, 31.22], [1.27, 6.65, 29.56], [0.98, 3.42, 29.58], [4.33, 3.37, 29.58], [4.6, 6.63, 29.59], [6.1, 5.02, 27.97], [2.47, 1.81, 27.93], [4.48, 6.55, 26.19], [4.26, 3.48, 26.52], [1.1, 3.52, 26.03], [1.21, 6.57, 26.48], [5.77, 2.06, 24.78], [7.15, 17.91, 47.15], [4.01, 0.29, 45.95], [5.34, 16.28, 46.1], [2.13, 16.2, 45.95], [0.8, 0.2, 46.1], [3.82, 17.91, 44.4], [6.91, 14.69, 44.4], [1.78, 13.08, 42.68], [2.03, 16.3, 42.75], [5.36, 16.3, 42.68], [4.12, 0.19, 42.75], [7.16, 17.92, 41.12], [3.57, 14.69, 41.12], [4.11, 0.19, 39.4], [5.36, 16.3, 39.47], [2.02, 16.3, 39.4], [0.78, 0.19, 39.47], [3.82, 17.92, 37.82], [6.91, 14.69, 37.82], [0.78, 0.19, 36.11], [2.02, 16.3, 36.17], [5.36, 16.3, 36.11], [4.11, 0.19, 36.17], [7.16, 17.92, 34.52], [3.57, 14.69, 34.52], [4.11, 0.19, 32.81], [5.36, 16.3, 32.88], [2.02, 16.3, 32.81], [1.77, 13.08, 32.88], [3.82, 17.92, 31.22], [6.91, 14.69, 31.22], [0.72, 0.18, 29.51], [2.03, 16.32, 29.51], [5.38, 16.31, 29.51], [4.05, 0.18, 29.54], [7.11, 17.93, 27.85], [3.67, 14.72, 27.87], [3.86, 0.2, 26.03], [5.46, 16.31, 26.24], [2.21, 16.47, 26.07], [0.53, 0.31, 26.33], [7.35, 14.59, 24.72]], "largest_force_eV_per_A": 0.028}, "notes_on_the_results": {"warnings": ["Alone, the slab of YPtSb carries a field, by which its bare levels were moved 0.13 eV.", "Alone, the slab of YPtSb has states deep in its gap, as a face that isn't fully reconstructed does. Its bare levels, the dipole and the work may therefore be far from a real surface's, and so may the line-up where the crystals hardly bond.", "The joined cell has next to no gap in r²SCAN, so the offsets depend on how the states there are filled."]}, "run_times": ["structure search with the learned potential PET-MAD and D3 (234 atoms): 486 s on 16 vCPUs (AMD EPYC).", "r²SCAN+rVV10 potentials and edges of a bulk crystal in our DFT code, 2 runs (3 to 8 atoms): 5 to 6 s each on 16 vCPUs (AMD EPYC).", "HSE06 band edges of a bulk crystal in our DFT code, 2 runs (3 to 8 atoms): 9 to 10 s each on 16 vCPUs (AMD EPYC).", "r²SCAN+rVV10 relaxation of a slab in our DFT code (234 atoms): 1,030 s on 60 vCPUs (Intel Xeon).", "r²SCAN+rVV10 single point of a slab in our DFT code (234 atoms): 363 s on 60 vCPUs (Intel Xeon).", "r²SCAN+rVV10 relaxation of a slab in our DFT code, 2 runs (108 to 126 atoms): 277 to 728 s each on 16 vCPUs (Intel Xeon).", "r²SCAN+rVV10 single point of a slab in our DFT code, 2 runs (108 to 126 atoms): 149 to 318 s each on 16 vCPUs (Intel Xeon)."]}